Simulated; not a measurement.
{"material": "Pnma Ni₃B(001) on C2/m HgCdO₂(100)", "family": "metals on semiconductors and insulators", "design": {"substrate": "HgCdO2", "film": "Ni3B", "fit": 1}, "method": "One abrupt interface between two stoichiometric slabs in vacuum, at 0 K, with the film strained to the substrate. Indices are on the axes of each space group's standard setting. Each crystal was relaxed beforehand in r²SCAN+rVV10 in VASP. The learned potential PET-MAD ranked its faces and endings, and with D3 chose the arrangement, and but for magnetic metals and some other magnets set the film's thinning and inner displacements and each slab's far face, which DFT holds as they are. r²SCAN+rVV10 in our DFT code (PAW, 480 eV, dipole correction) relaxed up to 6 Å on each side of the interface, and the same atoms of each slab alone, for up to three pairs of endings. The values are those of the pair with the highest work of separation less the cost of its two cuts, which is the potential's less what the bare slabs gain in DFT. Band edges are those of the unstrained bulk crystals in HSE06, plus any spin–orbit shift from r²SCAN in VASP, lined up by the atoms' potentials in each slab's middle, and followed to the interface along any field there.", "check_against_measurements": {"summary": "The barriers were compared with published measurements on 249 pairs, whatever face was measured and with a pair's two barriers related by its measured gap, and were 0.45 eV off for electrons and 0.53 for holes (root mean square), with the largest misses on wide gaps. Their differences between two substrates under one metal beat predicting none, though for electrons only narrowly without the gaps of over 5 eV, but those between two metals on one substrate didn't: they were 0.44 eV off against 0.38, though 70% of those measured at 0.2 eV or more had the right sign. The works were compared with those of 62 pairs, mostly from liquid drops on ceramics or glass and then raised by 28% (the median by which the solid metals' calculated surface energies exceed their liquids' measured surface tensions), and were 0.76 J/m² too high on average, most of all on nitrides, SiC and diamond, and their differences were worse than predicting none (1.04 against 0.54 J/m²). The dipole is unchecked. Where two metals' barriers were calculated to differ by 0.65 eV or more, the measured difference was typically a third of that, so a ranking of metals is the calculation's, and may not hold in real contacts. The 25 electron barriers that were calculated at 0.6 eV or less, with 1.5 eV or more for holes, were 0.5 eV too low on average. About a fifth of the library was added after this comparison: most of its magnets, ordered alloys and semimetals, every crystal of over 24 atoms, and those with Pr, Nd or a noble gas. Eleven electron barriers with those metals, seven of them Cr's, were then 0.77 eV off, or 0.43 without Cr on BN, which was 2.2 eV too low. Three more were stopped unfinished.", "properties": {"electron barrier": {"bar": "missed, with an error in a change of substrate of 0.63 eV, against a bar of 0.40 and 1.31 for predicting no change", "least_change_taken_as_resolved": "0.65 eV"}, "hole barrier": {"bar": "missed, with an error in a change of substrate of 0.80 eV, against a bar of 0.40 and 1.71 for predicting no change", "least_change_taken_as_resolved": "0.8 eV"}}, "failed": {"a barrier's change between two metals on one substrate": "an error of 0.44 eV, against a bar of 0.40 and 0.38 for predicting no change", "work of separation": "an error in a change of 1.04 J/m², against a bar of 0.45 and 0.54 for predicting no change"}}, "known_limit": "Against measurements of liquid metals on crystals with a gap, this method's works of separation did worse than predicting no change. They are those of ideal, clean faces, and can be many times the measured ones, above all on diamond, SiC and nitrides. Our DFT code often warns that a k-mesh, which is shifted off Γ, lacks the crystal's symmetry. For 107 bulk crystals with that warning, the HSE06 gaps were within 0.1 eV of VASP's. Its effect on the slabs is untested.", "warnings": ["Nothing tests how far the two crystals would react in time, or whether this interface could be grown. Other faces, endings or oxygen contents can give very different values."], "caution": "Some of these results are doubtful; see the notes after them.", "substrate": {"formula": "HgCdO2", "space_group": "C2/m", "lattice_lengths_A": [6.019, 3.463, 6.466], "face": "(100)", "cells_in_the_ending": 1, "outer_planes_before_relaxing": "O, HgCd at 0.7 Å, O at 1.4 Å, O at 2.9 Å", "on_the_relaxed_bare_face": "each element's outermost atom lies at a depth of 0.0 Å for O, 0.5 Å for Hg and 0.6 Å for Cd", "hse06_gap_eV": 1.85, "r2scan_rvv10_gap_without_spin_orbit_coupling_eV": 0.79, "spin_orbit_coupling_included": true, "bare_ionisation_energy_eV": 6.46, "bare_electron_affinity_eV": 4.61}, "film": {"formula": "Ni3B", "space_group": "Pnma", "lattice_lengths_A": [5.139, 6.54, 4.328], "face": "(001)", "cells_in_the_ending": 1, "outer_planes_before_relaxing": "NiB, Ni₂ at 0.4 Å, Ni₃ at 1.3 Å, B at 1.6 Å", "on_the_relaxed_bare_face": "each element's outermost atom lies at a depth of 0.0 Å for B and 0.1 Å for Ni", "note": "The lattice lengths are the unstrained crystal's, and the bare levels the strained film's.", "bare_work_function_eV": 5.14}, "fit": "2 cells of Ni₃B(001) on 3 of HgCdO₂(100), with [010] along [001], in 67.2 Å² and 192 atoms; the film is strained by +1.1% and −1.1% in the plane and +0.1% along its normal", "values": {"electron_barrier_eV": 0.43, "hole_barrier_eV": 1.42, "work_of_separation_J_per_m2": 2.34, "shortest_distance_across_A": 1.3, "interface_dipole_eV": 0.1}, "standard_errors": {"electron_barrier_eV": 0.2, "hole_barrier_eV": 0.2, "interface_dipole_eV": 0.2}, "definitions": {"electron_barrier_eV": "The substrate's conduction edge less the Fermi level.", "hole_barrier_eV": "The Fermi level less the substrate's valence edge.", "work_of_separation_J_per_m2": "The energy to part the interface into two relaxed slabs, with the film still strained.", "shortest_distance_across_A": "The shortest distance between an atom of the substrate and one of the film.", "interface_dipole_eV": "How far joining raises the film's levels against the substrate's, from where a common vacuum level puts them.", "standard_errors": "Rough allowances for tied endings, a field in a slab, charge in r²SCAN's bands or a semimetal's gap on the k-mesh. They aren't statistical, and leave out the method's own error."}, "search": ["the learned potential PET-MAD, with D3's dispersion, relaxed 30 placings of 3 pairs of endings, and has a work of separation of 2.29 J/m² for this one", "HgCdO₂ ends, before relaxing and in one cell of its face, in O, HgCd at 0.7 Å, O at 1.4 Å, O at 2.9 Å", "Ni₃B ends, before relaxing and in one cell of its face, in NiB, Ni₂ at 0.4 Å, Ni₃ at 1.3 Å, B at 1.6 Å"], "other_endings": ["in the same DFT with Ni₃B ending in B, NiB at 0.7 Å, Ni₂ at 0.9 Å, Ni₃ at 1.8 Å, which ranks 0.08 J/m² behind: electron barrier 0.32 eV, hole barrier 1.53 eV, dipole +0.36 eV and work of separation 2.48 J/m², with a bare work function of 5.29 eV for Ni₃B and B–O nearest across (its joined cell's furthest atom, of B, moved 1.67 Å; less sure, for charge in r²SCAN's own bands, a rearranged joined cell, a rearranged bare slab and the start of a reaction or of mixing)", "in the same DFT with Ni₃B ending in Ni₃, B at 0.4 Å, NiB at 1.1 Å, Ni₂ at 1.3 Å, which ranks 0.59 J/m² behind: electron barrier 0.22 eV, hole barrier 1.64 eV, dipole +0.03 eV and work of separation 1.92 J/m², with a bare work function of 4.86 eV for Ni₃B and Ni–O nearest across (its joined cell's furthest atom, of Hg, moved 1.45 Å; less sure, for charge in r²SCAN's own bands, a rearranged joined cell and the start of a reaction or of mixing)"], "bonding": "shortest distance across 1.30 Å (B–O, the film's atom first); contacts within 1.17 times their covalent radii and 0.7 Å of both atoms' shortest: B–O 3.0 per nm² at 1.30 Å, Ni–O 1.5 per nm² at 1.86 Å, Ni–Hg 16.4 per nm² at 2.51–2.98 Å, Ni–Cd 1.5 per nm² at 2.93 Å", "structure": {"cell_A": [[0.0, 6.466, 0.0], [-10.39, 0.0, 0.0], [0.0, 0.0, 50.4]], "symbols": "O Hg Cd O O Hg Cd O O Hg Cd O O Hg Cd O O Hg Cd O O Hg Cd O O Hg Cd O O Hg Cd O O Hg Cd O O Hg Cd O O Hg Cd O O Hg Cd O O Hg Cd O O Hg Cd O O Hg Cd O O Hg Cd O O Hg Cd O O Hg Cd O O Hg Cd O O Hg Cd O O Hg Cd O O Hg Cd O O Hg Cd O O Hg Cd O B Ni Ni Ni Ni Ni Ni B B Ni Ni Ni Ni Ni Ni B B Ni Ni Ni Ni Ni Ni B B Ni Ni Ni Ni Ni Ni B B Ni Ni Ni Ni Ni Ni B B Ni Ni Ni Ni Ni Ni B B Ni Ni Ni Ni Ni Ni B B Ni Ni Ni Ni Ni Ni B B Ni Ni Ni Ni Ni Ni B B Ni Ni Ni Ni Ni Ni B B Ni Ni Ni Ni Ni Ni B B Ni Ni Ni Ni Ni Ni B", "substrate_atoms": 96, "positions_from_the_learned_potential_A": [[-5.19, 3.6, 7.59], [-5.19, 5.49, 8.11], [-6.93, 2.37, 8.22], [-5.2, 0.92, 8.66], [-6.93, 2.71, 10.47], [-6.93, 4.57, 11.08], [-5.2, 1.33, 11.0], [-6.93, 6.44, 11.67], [-5.19, 1.89, 13.24], [-5.19, 3.76, 13.93], [-6.93, 0.53, 13.93], [-5.19, 5.63, 14.61], [-6.93, 1.14, 16.15], [-6.93, 3.01, 16.84], [-5.19, 6.24, 16.84], [-6.93, 4.88, 17.53], [-5.19, 0.39, 19.07], [-5.19, 2.26, 19.75], [-6.93, 5.49, 19.75], [-5.19, 4.12, 20.44], [-6.93, 6.1, 21.98], [-6.93, 1.5, 22.67], [-5.19, 4.74, 22.67], [-6.93, 3.37, 23.35], [-5.22, 5.28, 24.94], [-5.19, 0.63, 25.69], [-6.9, 3.88, 25.62], [-5.16, 2.49, 26.34], [-6.93, 4.23, 27.91], [-7.34, 5.1, 29.81], [-5.11, 3.13, 28.5], [-7.68, 1.37, 29.11], [-1.73, 3.6, 7.59], [-1.73, 5.49, 8.11], [-3.46, 2.37, 8.22], [-1.73, 0.92, 8.66], [-3.46, 2.71, 10.47], [-3.46, 4.57, 11.08], [-1.73, 1.33, 11.0], [-3.46, 6.44, 11.67], [-1.73, 1.89, 13.24], [-1.73, 3.76, 13.93], [-3.46, 0.53, 13.93], [-1.73, 5.63, 14.61], [-3.46, 1.14, 16.15], [-3.46, 3.01, 16.84], [-1.73, 6.24, 16.84], [-3.46, 4.88, 17.53], [-1.73, 0.39, 19.07], [-1.73, 2.26, 19.75], [-3.46, 5.49, 19.75], [-1.73, 4.12, 20.44], [-3.46, 6.1, 21.98], [-3.46, 1.5, 22.67], [-1.73, 4.74, 22.67], [-3.46, 3.37, 23.35], [-1.76, 5.31, 24.91], [-1.73, 0.7, 25.52], [-3.51, 3.95, 25.57], [-1.7, 2.59, 26.07], [-3.47, 4.51, 27.85], [-2.92, 5.43, 29.69], [-1.69, 3.25, 28.14], [-3.23, 1.8, 29.18], [-8.66, 3.6, 7.59], [-8.66, 5.49, 8.11], [-0.0, 2.37, 8.22], [-8.66, 0.92, 8.66], [-10.39, 2.71, 10.47], [-10.39, 4.57, 11.08], [-8.66, 1.33, 11.0], [-0.0, 6.44, 11.67], [-8.66, 1.89, 13.24], [-8.66, 3.76, 13.93], [0.0, 0.53, 13.93], [-8.66, 5.63, 14.61], [0.0, 1.14, 16.15], [0.0, 3.01, 16.84], [-8.66, 6.24, 16.84], [0.0, 4.88, 17.53], [-8.66, 0.39, 19.07], [-8.66, 2.26, 19.75], [0.0, 5.49, 19.75], [-8.66, 4.12, 20.44], [0.0, 6.1, 21.98], [0.0, 1.5, 22.67], [-8.66, 4.74, 22.67], [0.0, 3.37, 23.35], [-8.59, 5.29, 24.92], [-8.66, 0.68, 25.55], [-10.37, 4.02, 25.5], [-8.74, 2.55, 26.14], [-10.35, 4.72, 27.78], [-0.01, 0.03, 28.81], [-8.84, 3.14, 28.26], [-0.19, 2.1, 29.29], [-1.37, 4.75, 42.81], [-4.08, 1.51, 42.68], [-2.81, 3.52, 42.67], [-2.81, 5.97, 42.67], [-0.17, 3.5, 42.04], [-0.17, 5.99, 42.04], [-1.77, 1.51, 41.75], [-3.87, 4.74, 41.48], [-10.31, 1.51, 41.06], [-1.98, 4.75, 40.69], [-3.56, 2.74, 40.55], [-3.56, 0.28, 40.55], [-0.89, 2.74, 39.77], [-0.89, 0.28, 39.77], [-9.76, 4.74, 39.61], [-2.44, 1.51, 39.36], [-1.22, 4.74, 38.84], [-4.28, 1.51, 38.51], [-2.76, 3.52, 38.42], [-2.76, 5.97, 38.42], [-0.18, 3.52, 37.59], [-0.18, 5.96, 37.59], [-1.68, 1.51, 37.49], [-3.83, 4.74, 37.19], [-10.24, 1.51, 36.66], [-2.0, 4.74, 36.37], [-3.5, 2.73, 36.27], [-3.5, 0.29, 36.27], [-0.88, 2.74, 35.41], [-0.88, 0.29, 35.41], [-9.79, 4.74, 35.33], [-2.43, 1.51, 35.05], [-1.21, 4.75, 34.48], [-4.26, 1.51, 34.24], [-2.77, 3.54, 34.12], [-2.75, 5.98, 34.08], [-0.14, 3.51, 33.21], [-0.12, 5.98, 33.23], [-1.65, 1.56, 33.2], [-3.77, 4.74, 32.82], [-10.21, 1.46, 32.28], [-1.93, 4.68, 32.07], [-3.43, 2.73, 31.91], [-3.51, 0.3, 31.86], [-0.82, 2.64, 30.99], [-1.17, 0.31, 31.19], [-10.0, 4.78, 31.1], [-2.82, 1.57, 30.39], [-6.57, 4.75, 42.81], [-9.28, 1.51, 42.68], [-8.0, 3.52, 42.67], [-8.0, 5.97, 42.67], [-5.36, 3.5, 42.04], [-5.36, 5.99, 42.04], [-6.97, 1.51, 41.75], [-9.06, 4.74, 41.48], [-5.11, 1.51, 41.06], [-7.17, 4.75, 40.69], [-8.75, 2.74, 40.55], [-8.75, 0.28, 40.55], [-6.08, 2.74, 39.77], [-6.08, 0.28, 39.77], [-4.57, 4.74, 39.61], [-7.64, 1.51, 39.36], [-6.41, 4.74, 38.84], [-9.48, 1.51, 38.51], [-7.95, 3.52, 38.42], [-7.95, 5.97, 38.42], [-5.38, 3.52, 37.59], [-5.38, 5.96, 37.59], [-6.88, 1.51, 37.49], [-9.02, 4.74, 37.19], [-5.05, 1.51, 36.66], [-7.19, 4.74, 36.37], [-8.69, 2.73, 36.27], [-8.69, 0.29, 36.27], [-6.11, 2.74, 35.43], [-6.11, 0.29, 35.44], [-4.59, 4.75, 35.36], [-7.66, 1.51, 35.05], [-6.44, 4.74, 34.48], [-9.47, 1.51, 34.17], [-8.01, 3.51, 34.11], [-8.01, 5.98, 34.12], [-5.28, 3.51, 33.33], [-5.28, 5.99, 33.34], [-6.88, 1.52, 33.24], [-8.99, 4.74, 32.78], [-5.02, 1.58, 32.37], [-7.09, 4.75, 32.27], [-8.63, 2.72, 31.82], [-8.6, 0.27, 31.81], [-6.2, 2.75, 31.23], [-6.12, 0.35, 31.28], [-4.87, 4.72, 31.21], [-7.59, 1.51, 30.4]], "relaxed_positions_A": [[-5.19, 3.6, 7.59], [-5.19, 5.49, 8.11], [-6.93, 2.37, 8.22], [-5.2, 0.92, 8.66], [-6.93, 2.71, 10.47], [-6.93, 4.57, 11.08], [-5.2, 1.33, 11.0], [-6.93, 6.44, 11.67], [-5.19, 1.89, 13.24], [-5.19, 3.76, 13.93], [-6.93, 0.53, 13.93], [-5.19, 5.63, 14.61], [-6.93, 1.14, 16.15], [-6.93, 3.01, 16.84], [-5.19, 6.24, 16.84], [-6.93, 4.88, 17.53], [-5.19, 0.39, 19.07], [-5.19, 2.26, 19.75], [-6.93, 5.49, 19.75], [-5.19, 4.12, 20.44], [-6.93, 6.1, 21.98], [-6.93, 1.5, 22.67], [-5.19, 4.74, 22.67], [-6.93, 3.37, 23.35], [-5.22, 5.27, 24.94], [-5.18, 0.62, 25.7], [-6.9, 3.87, 25.61], [-5.15, 2.48, 26.37], [-6.93, 4.23, 27.88], [-7.28, 5.12, 29.77], [-5.1, 3.13, 28.52], [-7.77, 1.37, 29.09], [-1.73, 3.6, 7.59], [-1.73, 5.49, 8.11], [-3.46, 2.37, 8.22], [-1.73, 0.92, 8.66], [-3.46, 2.71, 10.47], [-3.46, 4.57, 11.08], [-1.73, 1.33, 11.0], [-3.46, 6.44, 11.67], [-1.73, 1.89, 13.24], [-1.73, 3.76, 13.93], [-3.46, 0.53, 13.93], [-1.73, 5.63, 14.61], [-3.46, 1.14, 16.15], [-3.46, 3.01, 16.84], [-1.73, 6.24, 16.84], [-3.46, 4.88, 17.53], [-1.73, 0.39, 19.07], [-1.73, 2.26, 19.75], [-3.46, 5.49, 19.75], [-1.73, 4.12, 20.44], [-3.46, 6.1, 21.98], [-3.46, 1.5, 22.67], [-1.73, 4.74, 22.67], [-3.46, 3.37, 23.35], [-1.78, 5.29, 24.9], [-1.74, 0.68, 25.55], [-3.51, 3.93, 25.57], [-1.71, 2.58, 26.08], [-3.48, 4.53, 27.84], [-2.91, 5.48, 29.65], [-1.67, 3.29, 28.13], [-3.2, 1.8, 29.19], [-8.66, 3.6, 7.59], [-8.66, 5.49, 8.11], [-0.0, 2.37, 8.22], [-8.66, 0.92, 8.66], [-10.39, 2.71, 10.47], [-10.39, 4.57, 11.08], [-8.66, 1.33, 11.0], [-0.0, 6.44, 11.67], [-8.66, 1.89, 13.24], [-8.66, 3.76, 13.93], [0.0, 0.53, 13.93], [-8.66, 5.63, 14.61], [0.0, 1.14, 16.15], [0.0, 3.01, 16.84], [-8.66, 6.24, 16.84], [0.0, 4.88, 17.53], [-8.66, 0.39, 19.07], [-8.66, 2.26, 19.75], [0.0, 5.49, 19.75], [-8.66, 4.12, 20.44], [0.0, 6.1, 21.98], [0.0, 1.5, 22.67], [-8.66, 4.74, 22.67], [0.0, 3.37, 23.35], [-8.58, 5.27, 24.9], [-8.66, 0.65, 25.57], [-10.38, 4.01, 25.49], [-8.73, 2.54, 26.13], [-10.35, 4.75, 27.65], [0.1, -0.05, 29.0], [-8.86, 3.16, 28.24], [-0.2, 2.21, 29.32], [-1.38, 4.77, 42.82], [-4.09, 1.53, 42.69], [-2.81, 3.54, 42.68], [-2.81, 5.99, 42.69], [-0.17, 3.52, 42.05], [-0.17, 6.01, 42.05], [-1.77, 1.53, 41.76], [-3.87, 4.77, 41.49], [-10.31, 1.53, 41.07], [-1.98, 4.77, 40.7], [-3.56, 2.76, 40.56], [-3.56, 0.3, 40.56], [-0.89, 2.76, 39.78], [-0.89, 0.31, 39.78], [-9.77, 4.77, 39.62], [-2.45, 1.53, 39.37], [-1.22, 4.77, 38.85], [-4.28, 1.53, 38.52], [-2.76, 3.54, 38.44], [-2.76, 5.99, 38.44], [-0.19, 3.55, 37.6], [-0.19, 5.98, 37.6], [-1.69, 1.53, 37.5], [-3.83, 4.77, 37.2], [-10.24, 1.53, 36.67], [-2.0, 4.77, 36.38], [-3.5, 2.75, 36.28], [-3.5, 0.31, 36.28], [-0.89, 2.76, 35.42], [-0.89, 0.31, 35.42], [-9.78, 4.76, 35.33], [-2.44, 1.53, 35.06], [-1.21, 4.77, 34.48], [-4.27, 1.54, 34.25], [-2.77, 3.57, 34.13], [-2.75, 6.01, 34.08], [-0.14, 3.53, 33.22], [-0.12, 6.0, 33.24], [-1.66, 1.58, 33.22], [-3.77, 4.76, 32.81], [-10.2, 1.49, 32.29], [-1.93, 4.71, 32.08], [-3.45, 2.74, 31.92], [-3.52, 0.31, 31.85], [-0.82, 2.66, 31.01], [-1.17, 0.34, 31.2], [-9.99, 4.77, 31.12], [-2.79, 1.61, 30.41], [-6.57, 4.77, 42.82], [-9.28, 1.53, 42.69], [-8.0, 3.54, 42.68], [-8.0, 5.99, 42.69], [-5.36, 3.52, 42.05], [-5.36, 6.01, 42.05], [-6.97, 1.53, 41.76], [-9.06, 4.77, 41.49], [-5.12, 1.53, 41.07], [-7.18, 4.77, 40.7], [-8.76, 2.76, 40.56], [-8.76, 0.3, 40.56], [-6.09, 2.76, 39.78], [-6.08, 0.31, 39.78], [-4.57, 4.77, 39.62], [-7.64, 1.53, 39.37], [-6.42, 4.77, 38.85], [-9.48, 1.53, 38.52], [-7.96, 3.54, 38.44], [-7.96, 5.99, 38.44], [-5.38, 3.55, 37.6], [-5.38, 5.98, 37.6], [-6.88, 1.53, 37.5], [-9.03, 4.77, 37.2], [-5.05, 1.53, 36.67], [-7.2, 4.77, 36.38], [-8.7, 2.75, 36.28], [-8.7, 0.31, 36.28], [-6.11, 2.76, 35.45], [-6.12, 0.31, 35.45], [-4.59, 4.77, 35.37], [-7.66, 1.53, 35.06], [-6.44, 4.77, 34.49], [-9.48, 1.54, 34.2], [-8.0, 3.55, 34.12], [-8.0, 6.0, 34.12], [-5.29, 3.53, 33.33], [-5.28, 6.0, 33.35], [-6.88, 1.54, 33.25], [-8.98, 4.76, 32.79], [-5.02, 1.58, 32.37], [-7.1, 4.76, 32.24], [-8.62, 2.73, 31.83], [-8.63, 0.28, 31.78], [-6.18, 2.76, 31.21], [-6.14, 0.37, 31.28], [-4.88, 4.74, 31.21], [-7.55, 1.52, 30.36]], "largest_force_eV_per_A": 0.077}, "notes_on_the_results": {"warnings": ["The Fermi level has reached r²SCAN's own conduction band, whose carriers hold it back, so the barriers are less sure. The edges are read just behind the relaxed atoms.", "The joined cell has rearranged, moving an atom of Hg in HgCdO₂ by 1.9 Å, and another search could end elsewhere.", "The crystals have begun to react or mix, and the values include that. These atoms have lost at least half of their shortest bonds to their own crystal, and are bonded to the other: 2 Hg of HgCdO₂ (from O to Ni) and 2 O of HgCdO₂ (from Hg to B)."]}, "run_times": ["structure search with the learned potential PET-MAD and D3 (192 atoms): 420 s on 16 vCPUs (Intel Xeon).", "r²SCAN+rVV10 potentials and edges of a bulk crystal in our DFT code (4 atoms): 4 s on 16 vCPUs (AMD EPYC).", "HSE06 band edges of a bulk crystal in our DFT code (4 atoms): 6 s on 16 vCPUs (AMD EPYC).", "r²SCAN+rVV10 relaxation of a slab in our DFT code, 7 runs (96 to 192 atoms): 95 to 2,293 s each on 16 vCPUs (AMD EPYC, Intel Xeon).", "r²SCAN+rVV10 single point of a slab in our DFT code, 3 runs (192 atoms): 539 to 1,077 s each on 60 vCPUs (AMD EPYC, Intel Xeon).", "r²SCAN+rVV10 single point of a slab in our DFT code, 4 runs (96 atoms): 129 to 213 s each on 16 vCPUs (AMD EPYC)."]}